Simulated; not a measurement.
{"series": "Ordered monolayers: R = undecyl; bare monoclinic WO₃(001); 3.69 molecules per nm²", "what_changes": "the head", "about": "These values are gathered from the members' own records, and the series may have further members that aren't given here. A pair of members is compared in the methods that have both. The methods disagree on it if two put it in opposite orders, each by more than any stated margin, and it's otherwise too close to tell if one is within that margin. Signs are counted likewise. A percentage is null where the mean size is within the margin. Agreement between methods doesn't show that they're right.", "quantities": [{"quantity": "the energy of the equation, per molecule, in eV", "methods_and_checks": ["Plane-wave PAW DFT in VASP 6.6.1, at 0 K with no vibrations. rev-vdW-DF2 relaxed the structures, and r²SCAN+rVV10, optB88-vdW and BEEF-vdW are single points on those. These calculations missed our marks against measured monolayers, as their changes of work function are off by 69 to 87%, mostly too negative, and their energies are unchecked. A second, harder search of 55 random layers found a packing over 0.1 eV lower for 3 of them, by up to 0.3 eV (16%). It moved their changes of work function, which depend strongly on the packing, by about 0.14 eV (12%) on average, and by up to 1.6 eV."], "members": [{"member": "R–COOH → RCOO* + H*", "note": "Protons moved as it relaxed. In each cell the molecules have given none to the face, where by the equation they give 2. The values are of the relaxed structure.", "rev-vdW-DF2": -2.14, "r²SCAN+rVV10": -2.23, "optB88-vdW": -2.63, "BEEF-vdW": -1.59}, {"member": "R–PO(OH)₂ → RPO₃H* + H*", "note": "Protons moved as it relaxed. In each cell the molecules have given none to the face, where by the equation they give 2. The values are of the relaxed structure.", "rev-vdW-DF2": -2.73, "r²SCAN+rVV10": -2.89, "optB88-vdW": -3.25, "BEEF-vdW": -1.95}, {"member": "R–SH → RS* + H*", "note": "Protons moved as it relaxed. In each cell the molecules have given none to the face, where by the equation they give 2. The values are of the relaxed structure.", "rev-vdW-DF2": -1.77, "r²SCAN+rVV10": -1.84, "optB88-vdW": -2.24, "BEEF-vdW": -1.26}], "agreement": {"margin": 0.1, "all methods": {"on_each_member's_sign": {"agree": 3, "disagree": 0}, "on_each_pair's_order": {"agree": 3, "disagree": 0}}, "r²SCAN+rVV10 against rev-vdW-DF2": {"on_each_member's_sign": {"agree": 3, "disagree": 0}, "on_each_pair's_order": {"agree": 3, "disagree": 0}, "mean_difference": -0.107, "mean_absolute_difference_as_percent_of_the_mean_size": 4.8, "mean_absolute_difference_in_changes_between_members_as_percent_of_their_mean_size": 9.4}, "optB88-vdW against rev-vdW-DF2": {"on_each_member's_sign": {"agree": 3, "disagree": 0}, "on_each_pair's_order": {"agree": 3, "disagree": 0}, "mean_difference": -0.493, "mean_absolute_difference_as_percent_of_the_mean_size": 22.3, "mean_absolute_difference_in_changes_between_members_as_percent_of_their_mean_size": 5.2}, "BEEF-vdW against rev-vdW-DF2": {"on_each_member's_sign": {"agree": 3, "disagree": 0}, "on_each_pair's_order": {"agree": 3, "disagree": 0}, "mean_difference": 0.613, "mean_absolute_difference_as_percent_of_the_mean_size": 27.7, "mean_absolute_difference_in_changes_between_members_as_percent_of_their_mean_size": 28.1}}}, {"quantity": "the change of work function, in eV", "methods_and_checks": ["Plane-wave PAW DFT in VASP 6.6.1, at 0 K with no vibrations. rev-vdW-DF2 relaxed the structures, and r²SCAN+rVV10, optB88-vdW and BEEF-vdW are single points on those. These calculations missed our marks against measured monolayers, as their changes of work function are off by 69 to 87%, mostly too negative, and their energies are unchecked. A second, harder search of 55 random layers found a packing over 0.1 eV lower for 3 of them, by up to 0.3 eV (16%). It moved their changes of work function, which depend strongly on the packing, by about 0.14 eV (12%) on average, and by up to 1.6 eV."], "members": [{"member": "R–COOH → RCOO* + H*", "note": "Protons moved as it relaxed. In each cell the molecules have given none to the face, where by the equation they give 2. The values are of the relaxed structure.", "rev-vdW-DF2": -1.97, "r²SCAN+rVV10": -2.01, "optB88-vdW": -1.98, "BEEF-vdW": -1.96}, {"member": "R–PO(OH)₂ → RPO₃H* + H*", "note": "Protons moved as it relaxed. In each cell the molecules have given none to the face, where by the equation they give 2. The values are of the relaxed structure.", "rev-vdW-DF2": -1.76, "r²SCAN+rVV10": -1.78, "optB88-vdW": -1.77, "BEEF-vdW": -1.76}, {"member": "R–SH → RS* + H*", "note": "Protons moved as it relaxed. In each cell the molecules have given none to the face, where by the equation they give 2. The values are of the relaxed structure.", "rev-vdW-DF2": -1.91, "r²SCAN+rVV10": -1.92, "optB88-vdW": -1.91, "BEEF-vdW": -1.9}], "agreement": {"margin": 0.3, "all methods": {"on_each_member's_sign": {"agree": 3, "disagree": 0}, "on_each_pair's_order": {"agree": 0, "disagree": 0, "too_close_to_tell": 3}}, "r²SCAN+rVV10 against rev-vdW-DF2": {"on_each_member's_sign": {"agree": 3, "disagree": 0}, "on_each_pair's_order": {"agree": 0, "disagree": 0, "too_close_to_tell": 3}, "mean_difference": -0.0233, "mean_absolute_difference_as_percent_of_the_mean_size": 1.2, "mean_absolute_difference_in_changes_between_members_as_percent_of_their_mean_size": null}, "optB88-vdW against rev-vdW-DF2": {"on_each_member's_sign": {"agree": 3, "disagree": 0}, "on_each_pair's_order": {"agree": 0, "disagree": 0, "too_close_to_tell": 3}, "mean_difference": -0.00667, "mean_absolute_difference_as_percent_of_the_mean_size": 0.4, "mean_absolute_difference_in_changes_between_members_as_percent_of_their_mean_size": null}, "BEEF-vdW against rev-vdW-DF2": {"on_each_member's_sign": {"agree": 3, "disagree": 0}, "on_each_pair's_order": {"agree": 0, "disagree": 0, "too_close_to_tell": 3}, "mean_difference": 0.00667, "mean_absolute_difference_as_percent_of_the_mean_size": 0.4, "mean_absolute_difference_in_changes_between_members_as_percent_of_their_mean_size": null}}}]}